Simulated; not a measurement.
{"material": "Im-3m Ta(110) on P4/nmm PbClF(001)", "family": "metals on semiconductors and insulators", "design": {"substrate": "PbClF", "film": "Ta", "fit": 1}, "method": "One abrupt interface between two stoichiometric slabs in vacuum, at 0 K, with the film strained to the substrate. Indices are on the axes of each space group's standard setting. Each crystal was relaxed beforehand in r²SCAN+rVV10 in VASP. The learned potential PET-MAD ranked its faces and endings, and with D3 chose the arrangement, and but for magnetic metals and some other magnets set the film's thinning and inner displacements and each slab's far face, which DFT holds as they are. r²SCAN+rVV10 in our DFT code (PAW, 480 eV, dipole correction) relaxed up to 6 Å on each side of the interface, and the same atoms of each slab alone, for up to three pairs of endings. The values are those of the pair with the highest work of separation less the cost of its two cuts, which is the potential's. Band edges are those of the unstrained bulk crystals in HSE06, plus any spin–orbit shift, lined up by the atoms' potentials in each slab's middle, and followed to the interface along any field there. The spin–orbit shifts of PbClF are HSE06's own, on that build. They're how far the whole zone's edges move, against the mean potential, when the coupling is turned on.", "check_against_measurements": {"summary": "The barriers were compared with published measurements on 249 pairs, whatever face was measured and with a pair's two barriers related by its measured gap, and were 0.45 eV off for electrons and 0.53 for holes (root mean square), with the largest misses on wide gaps. Their differences between two substrates under one metal beat predicting none, though for electrons only narrowly without the gaps of over 5 eV, but those between two metals on one substrate didn't: they were 0.44 eV off against 0.38, though 70% of those measured at 0.2 eV or more had the right sign. The works were compared with those of 62 pairs, mostly from liquid drops on ceramics or glass and then raised by 28% (the median by which the solid metals' calculated surface energies exceed their liquids' measured surface tensions), and were 0.76 J/m² too high on average, most of all on nitrides, SiC and diamond, and their differences were worse than predicting none (1.04 against 0.54 J/m²). The dipole is unchecked. Where two metals' barriers were calculated to differ by 0.65 eV or more, the measured difference was typically a third of that, so a ranking of metals is the calculation's, and may not hold in real contacts. The 25 electron barriers that were calculated at 0.6 eV or less, with 1.5 eV or more for holes, were 0.5 eV too low on average. About a fifth of the library was added after this comparison: most of its magnets, ordered alloys and semimetals, every crystal of over 24 atoms, and those with Pr, Nd or a noble gas. Eleven electron barriers with those metals, seven of them Cr's, were then 0.77 eV off, or 0.43 without Cr on BN, which was 2.2 eV too low. Three more were stopped unfinished.", "properties": {"electron barrier": {"bar": "missed, with an error in a change of substrate of 0.63 eV, against a bar of 0.40 and 1.31 for predicting no change", "least_change_taken_as_resolved": "0.65 eV"}, "hole barrier": {"bar": "missed, with an error in a change of substrate of 0.80 eV, against a bar of 0.40 and 1.71 for predicting no change", "least_change_taken_as_resolved": "0.8 eV"}}, "failed": {"a barrier's change between two metals on one substrate": "an error of 0.44 eV, against a bar of 0.40 and 0.38 for predicting no change", "work of separation": "an error in a change of 1.04 J/m², against a bar of 0.45 and 0.54 for predicting no change"}}, "known_limit": "Against measurements of liquid metals on crystals with a gap, this method's works of separation did worse than predicting no change. They are those of ideal, clean faces, and can be many times the measured ones, above all on diamond, SiC and nitrides.", "warnings": ["Nothing tests how far the two crystals would react in time, or whether this interface could be grown. Other faces, endings or oxygen contents can give very different values."], "caution": "Some of these results are doubtful; see the notes after them.", "substrate": {"formula": "PbClF", "space_group": "P4/nmm", "lattice_lengths_A": [4.088, 4.088, 7.194], "face": "(001)", "cells_in_the_ending": 1, "outer_planes_before_relaxing": "Cl, Pb at 1.0 Å, F₂ at 2.5 Å", "on_the_relaxed_bare_face": "each element's outermost atom lies at a depth of 0.0 Å for Cl, 1.1 Å for Pb and 2.6 Å for F", "hse06_gap_eV": 4.19, "r2scan_rvv10_gap_without_spin_orbit_coupling_eV": 3.88, "spin_orbit_coupling_included": true, "bare_ionisation_energy_eV": 8.16, "bare_electron_affinity_eV": 3.97}, "film": {"formula": "Ta", "space_group": "Im-3m", "lattice_lengths_A": [3.294, 3.294, 3.294], "face": "(110)", "cells_in_the_ending": 1, "outer_planes_before_relaxing": "Ta, Ta at 2.3 Å", "note": "The lattice lengths are the unstrained crystal's, and the bare levels the strained film's.", "bare_work_function_eV": 5.01}, "fit": "9 cells of Ta(110) on 4 of PbClF(001), with [1-1-1] along [100], in 66.8 Å² and 117 atoms; the film is strained by +1.3% and −4.5% in the plane and +1.7% along its normal", "values": {"electron_barrier_eV": 0.45, "hole_barrier_eV": 3.73, "work_of_separation_J_per_m2": 1.04, "shortest_distance_across_A": 2.51, "interface_dipole_eV": 0.59}, "standard_errors": {}, "definitions": {"electron_barrier_eV": "The substrate's conduction edge less the Fermi level.", "hole_barrier_eV": "The Fermi level less the substrate's valence edge.", "work_of_separation_J_per_m2": "The energy to part the interface into two relaxed slabs, with the film still strained.", "shortest_distance_across_A": "The shortest distance between an atom of the substrate and one of the film.", "interface_dipole_eV": "How far joining raises the film's levels against the substrate's, from where a common vacuum level puts them."}, "search": ["the learned potential PET-MAD, with D3's dispersion, relaxed 32 placings, and has a work of separation of 1.02 J/m² for this one", "PbClF ends, before relaxing and in one cell of its face, in Cl, Pb at 1.0 Å, F₂ at 2.5 Å"], "other_endings": [], "bonding": "shortest distance across 2.51 Å (Ta–Cl, the film's atom first); contacts within 1.17 times their covalent radii and 0.7 Å of both atoms' shortest: Ta–Cl 16.5 per nm² at 2.51–2.80 Å, Ta–Pb 4.5 per nm² at 2.96–3.28 Å", "structure": {"cell_A": [[8.175, 0.0, 0.0], [0.0, 8.175, 0.0], [0.0, 0.0, 44.8]], "symbols": "Cl Pb F F Pb Cl Cl Pb F F Pb Cl Cl Pb F F Pb Cl Cl Pb F F Pb Cl Cl Pb F F Pb Cl Cl Pb F F Pb Cl Cl Pb F F Pb Cl Cl Pb F F Pb Cl Cl Pb F F Pb Cl Cl Pb F F Pb Cl Cl Pb F F Pb Cl Cl Pb F F Pb Cl Ta Ta Ta Ta Ta Ta Ta Ta Ta Ta Ta Ta Ta Ta Ta Ta Ta Ta Ta Ta Ta Ta Ta Ta Ta Ta Ta Ta Ta Ta Ta Ta Ta Ta Ta Ta Ta Ta Ta Ta Ta Ta Ta Ta Ta", "substrate_atoms": 72, "positions_from_the_learned_potential_A": [[2.05, 0.0, 6.7], [8.17, 2.04, 7.78], [0.0, 0.01, 9.28], [2.05, 2.05, 9.28], [2.04, 0.0, 10.76], [0.0, 2.04, 11.83], [2.04, 0.0, 13.97], [0.0, 2.04, 15.01], [0.0, 0.0, 16.5], [2.04, 2.04, 16.5], [2.04, 0.0, 17.98], [0.0, 2.04, 19.02], [2.04, 0.0, 21.16], [0.05, 2.11, 22.18], [0.04, 0.02, 23.74], [2.04, 1.88, 23.68], [2.03, 8.17, 25.1], [7.8, 1.59, 26.78], [2.05, 4.09, 6.7], [8.17, 6.12, 7.78], [0.0, 4.09, 9.28], [2.05, 6.14, 9.28], [2.04, 4.09, 10.76], [0.0, 6.13, 11.83], [2.04, 4.09, 13.97], [0.0, 6.13, 15.01], [0.0, 4.09, 16.5], [2.04, 6.13, 16.5], [2.04, 4.09, 17.98], [0.0, 6.13, 19.02], [2.04, 4.09, 21.16], [0.05, 6.07, 22.16], [8.06, 4.1, 23.66], [2.03, 6.29, 23.7], [1.98, 3.98, 26.34], [7.83, 6.52, 26.52], [6.14, 0.0, 6.7], [4.08, 2.04, 7.78], [4.09, 0.01, 9.28], [6.13, 2.05, 9.28], [6.13, 0.0, 10.76], [4.09, 2.04, 11.83], [6.13, 0.0, 13.97], [4.09, 2.04, 15.01], [4.09, 0.0, 16.5], [6.13, 2.04, 16.5], [6.13, 0.0, 17.98], [4.09, 2.04, 19.02], [6.13, 0.0, 21.16], [4.01, 2.13, 22.21], [4.01, 8.17, 23.74], [6.16, 2.09, 23.73], [6.11, 8.15, 24.8], [4.63, 1.72, 26.76], [6.14, 4.09, 6.7], [4.08, 6.12, 7.78], [4.09, 4.09, 9.28], [6.13, 6.14, 9.28], [6.13, 4.09, 10.76], [4.09, 6.13, 11.83], [6.13, 4.09, 13.97], [4.09, 6.13, 15.01], [4.09, 4.09, 16.5], [6.13, 6.13, 16.5], [6.13, 4.09, 17.98], [4.09, 6.13, 19.02], [6.13, 4.09, 21.16], [4.0, 6.05, 22.19], [4.23, 4.09, 23.7], [6.13, 6.1, 23.69], [6.2, 4.11, 25.13], [4.44, 6.38, 26.79], [3.71, 2.64, 38.1], [2.8, 1.28, 35.86], [3.71, 2.64, 33.46], [2.81, 1.3, 31.13], [3.6, 2.73, 28.83], [4.62, 8.09, 38.1], [3.71, 6.73, 35.86], [4.62, 8.09, 33.46], [3.71, 6.73, 31.08], [4.63, 8.11, 28.69], [0.98, 2.64, 38.1], [0.07, 1.28, 35.86], [0.98, 2.64, 33.46], [0.07, 1.27, 31.07], [0.93, 2.63, 28.75], [1.89, 8.09, 38.1], [0.98, 6.73, 35.86], [1.89, 8.09, 33.46], [0.97, 6.7, 31.1], [1.93, 8.11, 29.03], [2.8, 5.37, 38.1], [1.89, 4.0, 35.86], [2.8, 5.37, 33.46], [1.89, 4.01, 31.08], [2.85, 5.42, 28.75], [6.43, 2.64, 38.1], [5.52, 1.28, 35.86], [6.43, 2.64, 33.46], [5.53, 1.28, 31.04], [6.37, 2.63, 28.7], [7.34, 8.09, 38.1], [6.43, 6.73, 35.86], [7.34, 8.09, 33.46], [6.43, 6.74, 31.06], [7.38, 8.03, 28.68], [0.07, 5.37, 38.1], [7.34, 4.0, 35.86], [0.07, 5.37, 33.46], [7.33, 3.99, 31.07], [0.14, 5.31, 28.72], [5.52, 5.37, 38.1], [4.62, 4.0, 35.86], [5.52, 5.37, 33.46], [4.62, 4.01, 31.1], [5.58, 5.3, 28.86]], "relaxed_positions_A": [[2.05, 0.0, 6.7], [8.17, 2.04, 7.78], [0.0, 0.01, 9.28], [2.05, 2.05, 9.28], [2.04, 0.0, 10.76], [0.0, 2.04, 11.83], [2.04, 0.0, 13.97], [0.0, 2.04, 15.01], [0.0, 0.0, 16.5], [2.04, 2.04, 16.5], [2.04, 0.0, 17.98], [0.0, 2.04, 19.02], [2.04, 0.0, 21.16], [0.05, 2.1, 22.21], [0.04, 0.02, 23.76], [2.04, 1.85, 23.66], [2.03, 8.18, 25.11], [7.82, 1.62, 26.8], [2.05, 4.09, 6.7], [8.17, 6.12, 7.78], [0.0, 4.09, 9.28], [2.05, 6.14, 9.28], [2.04, 4.09, 10.76], [0.0, 6.13, 11.83], [2.04, 4.09, 13.97], [0.0, 6.13, 15.01], [0.0, 4.09, 16.5], [2.04, 6.13, 16.5], [2.04, 4.09, 17.98], [0.0, 6.13, 19.02], [2.04, 4.09, 21.16], [0.06, 6.07, 22.21], [8.04, 4.1, 23.65], [2.03, 6.32, 23.69], [1.98, 3.99, 26.32], [7.8, 6.47, 26.5], [6.14, 0.0, 6.7], [4.08, 2.04, 7.78], [4.09, 0.01, 9.28], [6.13, 2.05, 9.28], [6.13, 0.0, 10.76], [4.09, 2.04, 11.83], [6.13, 0.0, 13.97], [4.09, 2.04, 15.01], [4.09, 0.0, 16.5], [6.13, 2.04, 16.5], [6.13, 0.0, 17.98], [4.09, 2.04, 19.02], [6.13, 0.0, 21.16], [4.03, 2.12, 22.24], [4.02, 8.17, 23.75], [6.15, 2.07, 23.73], [6.11, 8.15, 24.87], [4.62, 1.73, 26.73], [6.14, 4.09, 6.7], [4.08, 6.12, 7.78], [4.09, 4.09, 9.28], [6.13, 6.14, 9.28], [6.13, 4.09, 10.76], [4.09, 6.13, 11.83], [6.13, 4.09, 13.97], [4.09, 6.13, 15.01], [4.09, 4.09, 16.5], [6.13, 6.13, 16.5], [6.13, 4.09, 17.98], [4.09, 6.13, 19.02], [6.13, 4.09, 21.16], [4.02, 6.05, 22.23], [4.24, 4.08, 23.68], [6.12, 6.11, 23.7], [6.18, 4.1, 25.16], [4.38, 6.37, 26.77], [3.73, 2.64, 38.11], [2.82, 1.28, 35.87], [3.73, 2.64, 33.47], [2.82, 1.31, 31.16], [3.62, 2.75, 28.79], [4.64, 8.09, 38.11], [3.73, 6.73, 35.87], [4.64, 8.09, 33.47], [3.75, 6.74, 31.08], [4.66, 8.14, 28.63], [1.0, 2.64, 38.11], [0.1, 1.28, 35.87], [1.0, 2.64, 33.47], [0.07, 1.27, 31.07], [0.95, 2.62, 28.78], [1.91, 8.09, 38.11], [1.0, 6.73, 35.87], [1.91, 8.09, 33.47], [0.99, 6.7, 31.14], [1.93, 8.1, 29.06], [2.82, 5.36, 38.11], [1.91, 4.0, 35.87], [2.82, 5.36, 33.47], [1.91, 4.01, 31.13], [2.86, 5.43, 28.75], [6.45, 2.64, 38.11], [5.55, 1.28, 35.87], [6.45, 2.64, 33.47], [5.53, 1.27, 31.05], [6.38, 2.66, 28.7], [7.36, 8.09, 38.11], [6.45, 6.73, 35.87], [7.36, 8.09, 33.47], [6.47, 6.73, 31.06], [7.38, 8.0, 28.62], [0.1, 5.36, 38.11], [7.36, 4.0, 35.87], [0.09, 5.36, 33.47], [7.37, 3.99, 31.09], [0.16, 5.27, 28.72], [5.55, 5.36, 38.11], [4.64, 4.0, 35.87], [5.54, 5.36, 33.47], [4.64, 4.01, 31.11], [5.6, 5.33, 28.8]], "largest_force_eV_per_A": 0.062}, "notes_on_the_results": {"warnings": ["The crystals have begun to react or mix, and the values include that. These atoms have lost at least half of their shortest bonds to their own crystal, and are bonded to the other: 1 Pb of PbClF (from F to Ta).", "The comparison with measurements had no search of the whole zone, and took every spin–orbit shift from r²SCAN, so it doesn't test how the edges of PbClF are found here."]}, "run_times": ["structure search with the learned potential PET-MAD and D3 (117 atoms): 279 s on 16 vCPUs (AMD EPYC).", "r²SCAN+rVV10 potentials and edges of a bulk crystal in our DFT code (6 atoms): 6 s on 16 vCPUs (AMD EPYC).", "HSE06 band edges of a bulk crystal in our DFT code (6 atoms): 7 s on 16 vCPUs (AMD EPYC).", "r²SCAN+rVV10 relaxation of a slab in our DFT code, 3 runs (45 to 117 atoms): 31 to 285 s each on 16 vCPUs (AMD EPYC, Intel Xeon).", "r²SCAN+rVV10 single point of a slab in our DFT code, 3 runs (45 to 117 atoms): 30 to 227 s each on 16 vCPUs (AMD EPYC).", "HSE06 band edges of PbClF, at listed points and over the zone, in our DFT code (6 atoms): 9 s on 16 vCPUs (AMD EPYC).", "HSE06 band edges of PbClF over the zone, without and with spin–orbit coupling, each started from r²SCAN, in our DFT code (6 atoms): 44 s on 16 vCPUs (Intel Xeon)."]}